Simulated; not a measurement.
{"formula": "Ba3TiIr2O9", "space_group": "P6_3/mmc", "property": "orbital make-up of the electronic states", "method": {"name": "r²SCAN, with Löwdin's projections of the states", "program": "our DFT code", "known_error": "In our tests on 61 crystals, our DFT code and VASP agreed within 0.05 eV on a centre and 1 point on a share nine times in ten, but another choice of orbitals often changes a share by 10 to 60% of itself, and typically moves a centre by 0.1 eV, or by 0.3 for an early metal's d and 0.7 for a metal's p."}, "notes": ["Our DFT code projects the states on free atoms' orbitals, made orthogonal by Löwdin's method, and our own script averages over energy, so counts and shares are approximate.", "A shell's centre is the mean energy of the middle 80% of its filled states, over all its element's atoms, and its marks are the means around their 10% and 90% points. Its count includes its share of the bonds, so a formally empty shell has one too.", "What a shell has below the lowest energy that is counted, as in the 2s bands of N, O and F, is left out, so its count can be short.", "Energies are from the Fermi level, and states are counted down to −12 eV, or −17 for Ba 5p. A shell may have gaps between its marks, so its centre is a mean and needn't be a level. Weight in a distant band can pull a mark far out, and the centre too.", "Densities of states are of both spins, and are converged to about 5%, except beside narrow peaks and in dips. Those at the Fermi level are averaged over about 0.1 eV, so beside a steep edge they take in its tail.", "The rest of the states lies in shells that aren't named, such as most elements' outer s, or in no orbital, as between the atoms. Most metals' empty p shells aren't projected on, so their neighbours' counts and shares take in part of that weight.", "The empty d shell of Ba is projected on for the shares, and not for the counts.", "The d shell of Ba is wide enough to take in part of the neighbours' states, so its weight at the Fermi level can be too high.", "These states are calculated without spin–orbit coupling, which would split Ba 5p and Ir 5d.", "The remaining notes are on the crystal's structure and ground state.", "Without a U, r²SCAN can turn an insulating oxide or halide with moments into a metal.", "The magnetic orders were compared without spin–orbit coupling, which is strong on Ir, and can change which is lowest.", "r²SCAN can give a metal moments that are too large, or that the real one lacks, and can choose the wrong order."], "caution": "The crystal's structure or ground state is in some doubt; see the notes after the results.", "values": {"filled_shells": {"Ba 5p": {"electrons_per_atom": 5.9, "centre_eV": -12.02, "lower_mark_eV": -12.3, "upper_mark_eV": -10.6}, "Ti 3d": {"electrons_per_atom": 2.1, "centre_eV": -4.38, "lower_mark_eV": -6.7, "upper_mark_eV": -1.3}, "Ir 5d": {"electrons_per_atom": 6.7, "centre_eV": -3.88, "lower_mark_eV": -6.9, "upper_mark_eV": -0.4}, "O 2p": {"electrons_per_atom": 5.0, "centre_eV": -3.99, "lower_mark_eV": -6.6, "upper_mark_eV": -1.6}}, "states_at_the_fermi_level_per_eV_per_atom": 0.26, "mean_states_per_eV_per_atom_in_ranges_from_the_fermi_level": {"−1.5 to 0 eV": 0.41, "−0.3 to 0 eV": 0.37, "0 to 0.3 eV": 0.21, "0 to 1.5 eV": 0.09}, "shares_at_the_fermi_level_percent": {"Ir 5d": 53, "O 2p": 40, "Ba 5d": 3, "Ti 3d": 2, "the rest": 2}, "states_at_the_fermi_level_per_eV_per_atom_of_its_element": {"Ba 5d": 0.037, "Ti 3d": 0.082, "Ir 5d": 1.02, "O 2p": 0.17}}, "structure": {"cell": {"a": 5.711, "c": 14.235}, "sites": [["Ba", "2b", 0, 0, 0.25], ["Ba", "4f", "1/3", "2/3", 0.0892], ["Ti", "2a", 0, 0, 0], ["Ir", "4f", "1/3", "2/3", 0.6569], ["O", "6h", 0.5125, 0.025, 0.25], ["O", "12k", 0.1642, 0.3284, 0.5785]], "relaxed_in": "r²SCAN", "starting_structure": "a guess, made by putting other elements into another crystal's structure, and relaxing or resizing it with learned potentials"}, "ground_state": {"method": "r²SCAN", "program": "our DFT code", "energy_above_hull_meV_per_atom": 0, "magnetic_order": "ferromagnetic"}, "notes_on_the_results": {"notes": ["Within 1.5 eV of the Fermi level the density of states, per eV and atom and averaged over about 0.1 eV, is highest (0.58) at −0.40 eV. It stays above half of that from −1.28 to −0.03 eV. Within 1.5 eV of the Fermi level it is lowest (0.000) at +1.35 eV.", "The remaining notes are on the crystal's structure and ground state.", "The Ir ions lie on a symmetry axis and, by a rough count from the net moment, may have their d level partly filled, and no run started from a Jahn–Teller distortion that alternates from ion to ion. So r²SCAN could have missed a gap that needs such a distortion, or an order of the orbitals or charges.", "The ground state's Fermi level lies about 0.5 eV below a gap of about 1.6 eV, with 4 holes between them for every 30 atoms.", "Spin–orbit coupling takes the ground state's largest spin moment from 0.48 to 0.29 μB."]}, "run_times": {"this_property": ["Our DFT code, r²SCAN single point with density of states, 2 runs (30 atoms, 147 k-points, 845-point k-mesh for the density of states, spin-polarised): 76 to 81 s each on 16 vCPUs (AMD EPYC).", "Of these, the runs added for the analysis of the shells (methods run: r²SCAN) used 22 vCPU-minutes.", "Of these, the runs added for the analysis of the Fermi level (methods run: r²SCAN) used 20 vCPU-minutes.", "A calculation may also rest on runs that weren't added for it."]}}